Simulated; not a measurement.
{"formula": "Y2MnO2Se2", "space_group": "P-4m2", "property": "surface energy and band edges", "of": {"face": "(2 0 1)", "terminations": ["Y, with 2 O at 0.23 Å, Y at 0.47 Å and Se at 1.52 Å beneath it as cut", "Mn, with Se at 0.34 Å and Se at 1.54 Å beneath it as cut"]}, "method": {"name": "r²SCAN on a slab", "program": "dft"}, "notes": ["The cut isn't flat, but goes round some atoms.", "The cut breaks 11.3 Y–Se (3.23 Å), 5.7 Y–O (2.23 Å) and 2.8 Mn–Se (2.52 Å) bonds per nm², for the two new faces together.", "The slab's two sides differ, so its energy and stress are their means, and any pair of numbers is in the order of the terminations.", "The slab is bare and stoichiometric. A learned potential (PET-OMat) chose its cut.", "The remaining notes are on the crystal's structure and ground state.", "r²SCAN can choose the wrong magnetic order, or give one to a crystal that really has none."], "caution": "Some of these results are doubtful; see the notes after them.", "values": {"mean_surface_energy_J_per_m2": null, "ionisation_energy_eV": null, "electron_affinity_eV": null}, "structure": {"cell": {"a": 3.857, "c": 8.95}, "sites": [["Y", "2g", 0, 0.5, 0.3753], ["Mn", "1a", 0, 0, 0], ["O", "1c", 0.5, 0.5, 0.5], ["O", "1d", 0, 0, 0.5], ["Se", "2g", 0, 0.5, 0.8184]], "relaxed_in": "r²SCAN", "starting_structure": "a guess, made by putting other elements into another crystal's structure, and relaxing or resizing it with learned potentials", "slab": {"atoms": 126, "thickness_A": 17.0, "surface_cell": {"a": 7.71, "b": 18.71, "gamma": 101.9}}}, "ground_state": {"method": "r²SCAN", "program": "dft", "energy_above_hull_meV_per_atom": 17, "magnetic_order": "antiferromagnetic"}, "notes_on_the_results": {"notes": ["As cut, the slab has an electric field inside, from a polar cut or from charge that passes between its sides, and it wasn't relaxed. Another termination of this face needn't have one. Such a field tilts a slab's levels, and makes its energy depend on its thickness. So its figures are unreliable, and none is given as a value.", "The remaining notes are on the crystal's structure and ground state.", "Learned potentials relaxed some other structures of this formula and put them higher, and DFT didn't calculate them, so one may still be lower.", "Without a U, the gap in r²SCAN of a compound with moments on an open d shell can be several times too narrow."], "on_the_method": {"known_error": "None applies, since it gives no value."}}, "run_times": {"this_property": ["The learned potential PET-OMat, first guess at the structure, which DFT may not use (14 atoms): 7 s on 4 vCPUs (Intel Xeon).", "The learned potential PET-OMat, screening and relaxations of candidate slabs, 7 runs: from 42 s (at most 96 atoms, 1 face) to 3.0 min (at most 96 atoms, 11 faces) on 16 vCPUs, summing to 10 min.", "r²SCAN single point, 23 runs (spin-polarised): from 16 s (14 atoms, 66 k-points) to 60 min (112 atoms, 32 k-points, cell with vacuum) on 16 vCPUs, summing to 2.7 h.", "r²SCAN single point, 4 runs (14 atoms, spin-polarised): from 25 s (48 k-points) to 2.1 min (120 k-points) on 4 vCPUs, summing to 5.0 min.", "r²SCAN single point, 3 runs (spin-polarised, cell with vacuum): from 10 min (112 atoms, 32 k-points) to 28 min (126 atoms, 24 k-points) on 32 vCPUs, summing to 54 min.", "r²SCAN relaxation in a fixed cell, 3 runs (spin-polarised, cell with vacuum): from 3.7 min (70 atoms, 6 k-points, 7 steps) to 17 min (112 atoms, 15 k-points, 4 steps) on 16 vCPUs (AMD EPYC), summing to 34 min.", "HSE06 single point with band energies (14 atoms, 32 k-points, bands at 2 k-points, spin-polarised): 44 s on 16 vCPUs (AMD EPYC).", "r²SCAN single point with band energies (14 atoms, 32 k-points, bands at 1 k-point, spin-polarised): 29 s on 4 vCPUs (Intel Xeon).", "HSE06 single point (70 atoms, 6 k-points, spin-polarised, cell with vacuum): 7.5 min on 32 vCPUs (AMD EPYC).", "Together these used 89 vCPU-hours.", "These runs were for 8 cuts of its faces together."]}}